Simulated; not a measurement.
{"material": "amorphous La₅₆Si₃₅Ti₉ oxide", "family": "silicate, aluminate and oxynitride glasses", "design": {"Al": 0, "Mg": 0, "Sr": 0, "La": 56, "Y": 0, "Sc": 0, "Ta": 0, "Ti": 9, "nitrogen": 0}, "nominal_atomic_percent": {"La": 20.59, "Si": 12.87, "Ti": 3.31, "O": 63.23}, "method": "One small cell of this glass, which a learned potential quenched from the melt. r²SCAN in the DFT code relaxed the atoms without spin, in a cell whose volume the potential had set, and HSE06 was run on the result. A gap lies between a cell's highest filled and lowest empty levels at Γ, so tail and defect states count. The formation energy is from the elements' crystals and O₂ and N₂ molecules, with no correction. The quench is many orders of magnitude faster than any real melt's, and the glass has no hydrogen or pores, so a deposited film may be denser or lighter. This composition may crystallise or unmix when it is really melted.", "check_against_measurements": "None of these values has been checked against measurements.", "atoms_in_the_cell": {"La": 16, "O": 48, "Si": 10, "Ti": 2}, "shows_crystalline_order": false, "formation_energy_ev_per_atom": -3.428, "r2scan_gap_ev": 3.507, "hse06_gap_ev": 4.839, "relaxation": {"converged": true, "steps": 7, "energy_change_ev": -0.113, "largest_force_left_ev_per_angstrom": 0.052}, "structure_from_the_learned_potential": {"cubic_cell_side_angstrom": 10.429, "positions_angstrom": {"La": [[9.07, 0.538, 5.709], [6.552, 8.05, 4.868], [4.298, 8.21, 8.911], [4.811, 4.54, 10.213], [1.37, 3.22, 5.204], [7.958, 0.694, 9.568], [10.338, 7.798, 4.416], [0.278, 2.634, 1.278], [8.866, 3.943, 8.294], [0.882, 9.54, 0.048], [1.636, 5.88, 8.589], [7.269, 3.416, 1.829], [4.045, 1.123, 0.128], [5.046, 4.443, 6.356], [2.835, 7.3, 2.189], [5.148, 1.332, 4.182]], "O": [[2.55, 9.945, 8.761], [8.683, 8.581, 6.379], [3.016, 2.962, 9.228], [8.315, 6.3, 4.612], [6.039, 7.355, 0.15], [4.182, 9.97, 6.52], [4.402, 2.598, 2.131], [2.595, 7.84, 7.059], [7.372, 4.813, 6.614], [7.157, 5.107, 9.857], [8.606, 1.726, 7.601], [7.663, 7.46, 8.598], [2.003, 0.878, 1.587], [5.669, 9.729, 3.324], [0.413, 6.769, 2.161], [1.964, 1.547, 7.064], [10.062, 6.732, 7.781], [0.406, 1.34, 3.739], [6.969, 3.953, 4.21], [5.444, 7.288, 2.807], [2.251, 7.142, 4.479], [4.26, 9.269, 0.837], [4.242, 5.794, 8.506], [1.866, 3.655, 2.847], [9.573, 9.243, 8.838], [9.518, 3.916, 5.363], [9.238, 4.594, 2.083], [2.561, 5.285, 6.295], [5.898, 2.459, 10.342], [3.84, 5.104, 1.914], [8.67, 9.417, 3.601], [4.677, 6.802, 5.722], [5.189, 2.016, 6.642], [7.694, 1.365, 2.877], [0.77, 9.727, 5.979], [6.644, 10.408, 5.968], [8.727, 6.854, 0.607], [0.233, 5.051, 10.423], [9.567, 0.296, 1.27], [0.812, 3.65, 7.872], [0.836, 1.528, 9.573], [5.696, 0.036, 8.594], [1.345, 9.255, 2.917], [3.898, 3.702, 4.403], [2.9, 0.785, 4.17], [2.335, 7.491, 10.243], [8.687, 2.693, 0.015], [7.314, 9.682, 1.222]], "Si": [[9.897, 5.824, 1.232], [1.666, 2.376, 8.471], [7.43, 6.705, 10.04], [8.107, 4.739, 5.108], [9.062, 8.012, 7.868], [8.344, 10.393, 2.319], [5.473, 0.454, 7.025], [1.673, 0.416, 3.169], [3.486, 3.787, 2.815], [3.039, 6.806, 5.851]], "Ti": [[5.754, 8.7, 1.749], [2.297, 10.028, 6.917]]}}, "structure_relaxed_by_dft": {"cubic_cell_side_angstrom": 10.429, "positions_angstrom": {"La": [[9.09, 0.542, 5.763], [6.558, 8.079, 4.853], [4.308, 8.148, 8.92], [4.774, 4.472, 10.198], [1.402, 3.238, 5.177], [7.928, 0.717, 9.586], [10.345, 7.81, 4.398], [0.246, 2.629, 1.289], [8.873, 3.973, 8.338], [0.847, 9.51, 0.072], [1.648, 5.846, 8.562], [7.238, 3.485, 1.829], [4.05, 1.085, 0.124], [5.108, 4.453, 6.332], [2.848, 7.287, 2.182], [5.158, 1.344, 4.184]], "O": [[2.535, 9.914, 8.787], [8.678, 8.589, 6.38], [2.947, 2.931, 9.291], [8.362, 6.32, 4.602], [6.059, 7.42, 0.133], [4.15, 10.005, 6.506], [4.429, 2.619, 2.094], [2.617, 7.807, 7.064], [7.414, 4.85, 6.626], [7.121, 5.108, 9.922], [8.571, 1.765, 7.614], [7.678, 7.397, 8.566], [1.983, 0.899, 1.576], [5.69, 9.75, 3.328], [0.414, 6.791, 2.112], [1.971, 1.513, 7.098], [10.092, 6.745, 7.756], [0.403, 1.333, 3.765], [6.991, 3.98, 4.244], [5.508, 7.287, 2.804], [2.242, 7.112, 4.485], [4.205, 9.202, 0.915], [4.275, 5.742, 8.481], [1.893, 3.64, 2.837], [9.553, 9.226, 8.842], [9.564, 3.958, 5.346], [9.227, 4.626, 2.074], [2.585, 5.265, 6.286], [5.888, 2.408, 10.282], [3.853, 5.113, 1.916], [8.646, 9.441, 3.606], [4.683, 6.809, 5.704], [5.171, 2.037, 6.685], [7.687, 1.4, 2.849], [0.791, 9.688, 5.997], [6.623, 0.014, 5.985], [8.739, 6.857, 0.559], [0.229, 5.043, 10.41], [9.563, 0.294, 1.283], [0.796, 3.618, 7.864], [0.754, 1.499, 9.563], [5.66, 0.025, 8.601], [1.359, 9.273, 2.904], [3.934, 3.703, 4.388], [2.911, 0.83, 4.126], [2.381, 7.433, 10.221], [8.649, 2.705, 0.025], [7.292, 9.709, 1.229]], "Si": [[9.896, 5.832, 1.205], [1.617, 2.347, 8.489], [7.416, 6.708, 10.033], [8.148, 4.768, 5.117], [9.068, 7.999, 7.858], [8.327, 10.414, 2.321], [5.446, 0.47, 7.044], [1.671, 0.434, 3.16], [3.51, 3.788, 2.808], [3.047, 6.786, 5.845]], "Ti": [[5.752, 8.708, 1.768], [2.296, 10.015, 6.947]]}}, "run_times": ["a learned potential's quench at 7 K/ps in LAMMPS, 4 melts to a run, 4 runs (397 to 400 atoms): 3,606 to 3,753 s each on 4 vCPUs (AMD EPYC).", "a learned potential's quench of 6 small cells in LAMMPS (79 atoms): 204 s on 4 vCPUs (AMD EPYC).", "r²SCAN relaxation, 6 runs (76 to 79 atoms): 33 to 76 s each on 16 vCPUs (AMD EPYC).", "r²SCAN single point, 6 runs (76 to 79 atoms): 7 to 14 s each on 16 vCPUs (AMD EPYC).", "HSE06 single point, 6 runs (76 to 79 atoms): 52 to 107 s each on 16 vCPUs (AMD EPYC)."]}